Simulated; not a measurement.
{"formula": "Ba5Sb2O10", "space_group": "Cmc2_1", "property": "infrared spectrum", "method": {"name": "r²SCAN, from the harmonic vibrations at Γ and the Born charges", "program": "dft", "known_error": "In our tests of r²SCAN on 200 measured infrared and Raman lines of 41 crystals, half of the frequencies were within 1.6% and nine in ten within 7%, soft ones worst, but no intensity was compared with a measurement."}, "notes": ["By symmetry, the optical modes are 20A2, seen in Raman spectra alone; and 30A1 + 19B1 + 30B2, seen in both Raman and infrared spectra.", "Only a few kinds of bond are examined in naming a mode's motion, so it may also stretch others.", "The lines are at their harmonic, transverse frequencies, and a negative one is imaginary. Stability away from Γ wasn't calculated. Intensities are areas, averaged over directions and for a mole of the formula as it's written. A relative one has the largest as 100, and is null where symmetry forbids the line. Brackets give the direction of the field that is absorbed. Only the main shares of the kinetic energy are given.", "The values leave out spin–orbit coupling.", "The remaining notes are on the crystal's structure and ground state.", "The gap in r²SCAN is typically 20 to 30% too narrow, by our tests."], "caution": "Some of these results are doubtful; see the notes after them.", "values": {"infrared_active_lines": 79, "strongest_line_cm-1": null, "as_calculated_for_the_unstable_structure": {"strongest_line_cm-1": 303, "its_intensity_km_per_mol": 1771, "total_intensity_km_per_mol": 11202, "highest_polar_longitudinal_frequency_cm-1": 735, "lines": [{"frequency_cm-1": -64, "symmetry": "A2", "relative_intensity": null, "raman_active": true, "kinetic_energy": "O 59%, Ba 39%"}, {"frequency_cm-1": -60, "symmetry": "B1 (∥ a)", "relative_intensity": 17, "raman_active": true, "kinetic_energy": "O 57%, Ba 43%"}, {"frequency_cm-1": 14, "symmetry": "A2", "relative_intensity": null, "raman_active": true, "kinetic_energy": "O 66%, Ba 24%", "motion": "turns Sb₂O₉ groups"}, {"frequency_cm-1": 36, "symmetry": "A1 (∥ c)", "relative_intensity": 0, "raman_active": true, "kinetic_energy": "Ba 58%, O 22%, Sb 20%"}, {"frequency_cm-1": 36, "symmetry": "B1 (∥ a)", "relative_intensity": 2, "raman_active": true, "kinetic_energy": "O 93%", "motion": "turns Sb₂O₉ groups"}, {"frequency_cm-1": 46, "symmetry": "A1 (∥ c)", "relative_intensity": 0, "raman_active": true, "kinetic_energy": "Ba 69%, Sb 19%"}, {"frequency_cm-1": 46, "symmetry": "A2", "relative_intensity": null, "raman_active": true, "kinetic_energy": "Ba 46%, O 37%, Sb 17%"}, {"frequency_cm-1": 53, "symmetry": "A2", "relative_intensity": null, "raman_active": true, "kinetic_energy": "Ba 55%, O 32%"}, {"frequency_cm-1": 61, "symmetry": "B2 (∥ b)", "relative_intensity": 2, "raman_active": true, "kinetic_energy": "Ba 91%"}, {"frequency_cm-1": 69, "symmetry": "A1 (∥ c)", "relative_intensity": 5, "raman_active": true, "kinetic_energy": "Ba 75%"}, {"frequency_cm-1": 74, "symmetry": "B2 (∥ b)", "relative_intensity": 0, "raman_active": true, "kinetic_energy": "Ba 68%, Sb 16%, O 16%"}, {"frequency_cm-1": 75, "symmetry": "B1 (∥ a)", "relative_intensity": 0, "raman_active": true, "kinetic_energy": "Ba 42%, O 35%, Sb 23%"}, {"frequency_cm-1": 79, "symmetry": "B2 (∥ b)", "relative_intensity": 0, "raman_active": true, "kinetic_energy": "Ba 84%"}, {"frequency_cm-1": 81, "symmetry": "B1 (∥ a)", "relative_intensity": 0, "raman_active": true, "kinetic_energy": "Ba 80%, O 17%"}, {"frequency_cm-1": 82, "symmetry": "A2", "relative_intensity": null, "raman_active": true, "kinetic_energy": "Ba 74%, O 22%"}, {"frequency_cm-1": 87, "symmetry": "B2 (∥ b)", "relative_intensity": 0, "raman_active": true, "kinetic_energy": "Ba 80%, O 16%"}, {"frequency_cm-1": 87, "symmetry": "A1 (∥ c)", "relative_intensity": 0, "raman_active": true, "kinetic_energy": "Ba 71%, O 24%"}, {"frequency_cm-1": 88, "symmetry": "B1 (∥ a)", "relative_intensity": 15, "raman_active": true, "kinetic_energy": "Ba 74%, O 20%"}, {"frequency_cm-1": 90, "symmetry": "A1 (∥ c)", "relative_intensity": 0, "raman_active": true, "kinetic_energy": "Ba 82%"}, {"frequency_cm-1": 92, "symmetry": "B2 (∥ b)", "relative_intensity": 0, "raman_active": true, "kinetic_energy": "Ba 77%, O 17%"}, {"frequency_cm-1": 93, "symmetry": "A2", "relative_intensity": null, "raman_active": true, "kinetic_energy": "Ba 89%"}, {"frequency_cm-1": 96, "symmetry": "A1 (∥ c)", "relative_intensity": 1, "raman_active": true, "kinetic_energy": "Ba 93%"}, {"frequency_cm-1": 100, "symmetry": "A1 (∥ c)", "relative_intensity": 0, "raman_active": true, "kinetic_energy": "Ba 79%"}, {"frequency_cm-1": 102, "symmetry": "B2 (∥ b)", "relative_intensity": 1, "raman_active": true, "kinetic_energy": "Ba 81%"}, {"frequency_cm-1": 103, "symmetry": "B1 (∥ a)", "relative_intensity": 11, "raman_active": true, "kinetic_energy": "Ba 72%, O 20%"}, {"frequency_cm-1": 107, "symmetry": "A2", "relative_intensity": null, "raman_active": true, "kinetic_energy": "Ba 49%, O 28%, Sb 24%"}, {"frequency_cm-1": 107, "symmetry": "B2 (∥ b)", "relative_intensity": 28, "raman_active": true, "kinetic_energy": "Ba 50%, O 25%, Sb 24%"}, {"frequency_cm-1": 107, "symmetry": "A1 (∥ c)", "relative_intensity": 0, "raman_active": true, "kinetic_energy": "Ba 71%, Sb 17%"}, {"frequency_cm-1": 109, "symmetry": "B2 (∥ b)", "relative_intensity": 0, "raman_active": true, "kinetic_energy": "Ba 86%"}, {"frequency_cm-1": 112, "symmetry": "A1 (∥ c)", "relative_intensity": 0, "raman_active": true, "kinetic_energy": "Ba 84%"}, {"frequency_cm-1": 115, "symmetry": "A2", "relative_intensity": null, "raman_active": true, "kinetic_energy": "Ba 61%, O 34%"}, {"frequency_cm-1": 119, "symmetry": "B2 (∥ b)", "relative_intensity": 6, "raman_active": true, "kinetic_energy": "Ba 84%"}, {"frequency_cm-1": 119, "symmetry": "B1 (∥ a)", "relative_intensity": 12, "raman_active": true, "kinetic_energy": "Ba 62%, O 22%, Sb 16%"}, {"frequency_cm-1": 122, "symmetry": "B2 (∥ b)", "relative_intensity": 6, "raman_active": true, "kinetic_energy": "Ba 86%"}, {"frequency_cm-1": 123, "symmetry": "A1 (∥ c)", "relative_intensity": 2, "raman_active": true, "kinetic_energy": "Ba 69%, O 18%"}, {"frequency_cm-1": 128, "symmetry": "B1 (∥ a)", "relative_intensity": 0, "raman_active": true, "kinetic_energy": "O 88%", "motion": "bends Sb₂O₉ groups"}, {"frequency_cm-1": 128, "symmetry": "A2", "relative_intensity": null, "raman_active": true, "kinetic_energy": "O 93%", "motion": "bends Sb₂O₉ groups"}, {"frequency_cm-1": 130, "symmetry": "A1 (∥ c)", "relative_intensity": 0, "raman_active": true, "kinetic_energy": "Ba 96%"}, {"frequency_cm-1": 134, "symmetry": "B2 (∥ b)", "relative_intensity": 0, "raman_active": true, "kinetic_energy": "Ba 90%"}, {"frequency_cm-1": 143, "symmetry": "B2 (∥ b)", "relative_intensity": 0, "raman_active": true, "kinetic_energy": "Sb 62%, Ba 24%", "motion": "shifts Sb₂O₉ groups"}, {"frequency_cm-1": 144, "symmetry": "B1 (∥ a)", "relative_intensity": 0, "raman_active": true, "kinetic_energy": "O 51%, Ba 38%"}, {"frequency_cm-1": 146, "symmetry": "A2", "relative_intensity": null, "raman_active": true, "kinetic_energy": "Ba 48%, O 43%"}, {"frequency_cm-1": 162, "symmetry": "A1 (∥ c)", "relative_intensity": 33, "raman_active": true, "kinetic_energy": "Ba 67%, O 20%"}, {"frequency_cm-1": 180, "symmetry": "B2 (∥ b)", "relative_intensity": 0, "raman_active": true, "kinetic_energy": "O 86%", "motion": "bends Sb₂O₉ groups"}, {"frequency_cm-1": 180, "symmetry": "A1 (∥ c)", "relative_intensity": 0, "raman_active": true, "kinetic_energy": "O 91%", "motion": "bends Sb₂O₉ groups"}, {"frequency_cm-1": 181, "symmetry": "B1 (∥ a)", "relative_intensity": 0, "raman_active": true, "kinetic_energy": "O 92%", "motion": "bends Sb₂O₉ groups"}, {"frequency_cm-1": 182, "symmetry": "A2", "relative_intensity": null, "raman_active": true, "kinetic_energy": "O 86%", "motion": "bends Sb₂O₉ groups"}, {"frequency_cm-1": 208, "symmetry": "A1 (∥ c)", "relative_intensity": 0, "raman_active": true, "kinetic_energy": "O 64%, Sb 33%"}, {"frequency_cm-1": 210, "symmetry": "A2", "relative_intensity": null, "raman_active": true, "kinetic_energy": "O 85%", "motion": "bends Sb₂O₉ groups"}, {"frequency_cm-1": 210, "symmetry": "B1 (∥ a)", "relative_intensity": 0, "raman_active": true, "kinetic_energy": "O 83%", "motion": "bends Sb₂O₉ groups"}, {"frequency_cm-1": 215, "symmetry": "B2 (∥ b)", "relative_intensity": 23, "raman_active": true, "kinetic_energy": "O 94%"}, {"frequency_cm-1": 221, "symmetry": "B2 (∥ b)", "relative_intensity": 0, "raman_active": true, "kinetic_energy": "Sb 48%, O 47%", "motion": "bends Sb₂O₉ groups"}, {"frequency_cm-1": 224, "symmetry": "B1 (∥ a)", "relative_intensity": 0, "raman_active": true, "kinetic_energy": "O 62%, Sb 34%", "motion": "bends Sb₂O₉ groups"}, {"frequency_cm-1": 225, "symmetry": "A2", "relative_intensity": null, "raman_active": true, "kinetic_energy": "O 67%, Sb 32%", "motion": "bends Sb₂O₉ groups"}, {"frequency_cm-1": 228, "symmetry": "A1 (∥ c)", "relative_intensity": 0, "raman_active": true, "kinetic_energy": "O 76%, Sb 22%", "motion": "bends Sb₂O₉ groups"}, {"frequency_cm-1": 277, "symmetry": "A1 (∥ c)", "relative_intensity": 0, "raman_active": true, "kinetic_energy": "Sb 64%, O 35%", "motion": "bends Sb₂O₉ groups"}, {"frequency_cm-1": 279, "symmetry": "B2 (∥ b)", "relative_intensity": 0, "raman_active": true, "kinetic_energy": "Sb 48%, O 46%", "motion": "bends Sb₂O₉ groups"}, {"frequency_cm-1": 287, "symmetry": "B1 (∥ a)", "relative_intensity": 0, "raman_active": true, "kinetic_energy": "O 97%", "motion": "bends Sb₂O₉ groups"}, {"frequency_cm-1": 291, "symmetry": "A2", "relative_intensity": null, "raman_active": true, "kinetic_energy": "O 98%", "motion": "bends Sb₂O₉ groups"}, {"frequency_cm-1": 297, "symmetry": "A2", "relative_intensity": null, "raman_active": true, "kinetic_energy": "O 92%", "motion": "bends Sb₂O₉ groups"}, {"frequency_cm-1": 301, "symmetry": "B2 (∥ b)", "relative_intensity": 0, "raman_active": true, "kinetic_energy": "O 82%, Sb 15%", "motion": "bends Sb₂O₉ groups"}, {"frequency_cm-1": 302, "symmetry": "B1 (∥ a)", "relative_intensity": 7, "raman_active": true, "kinetic_energy": "O 93%", "motion": "bends Sb₂O₉ groups"}, {"frequency_cm-1": 303, "symmetry": "A1 (∥ c)", "relative_intensity": 100, "raman_active": true, "kinetic_energy": "O 73%, Sb 25%", "motion": "bends Sb₂O₉ groups"}, {"frequency_cm-1": 305, "symmetry": "A1 (∥ c)", "relative_intensity": 19, "raman_active": true, "kinetic_energy": "O 90%", "motion": "bends Sb₂O₉ groups"}, {"frequency_cm-1": 308, "symmetry": "A1 (∥ c)", "relative_intensity": 3, "raman_active": true, "kinetic_energy": "O 88%", "motion": "bends Sb₂O₉ groups"}, {"frequency_cm-1": 314, "symmetry": "B2 (∥ b)", "relative_intensity": 4, "raman_active": true, "kinetic_energy": "O 94%", "motion": "bends Sb₂O₉ groups"}, {"frequency_cm-1": 377, "symmetry": "B2 (∥ b)", "relative_intensity": 22, "raman_active": true, "kinetic_energy": "O 80%, Sb 19%", "motion": "bends Sb₂O₉ groups"}, {"frequency_cm-1": 378, "symmetry": "B1 (∥ a)", "relative_intensity": 37, "raman_active": true, "kinetic_energy": "O 76%, Sb 23%", "motion": "bends Sb₂O₉ groups"}, {"frequency_cm-1": 378, "symmetry": "A2", "relative_intensity": null, "raman_active": true, "kinetic_energy": "O 76%, Sb 23%", "motion": "bends Sb₂O₉ groups"}, {"frequency_cm-1": 379, "symmetry": "A1 (∥ c)", "relative_intensity": 2, "raman_active": true, "kinetic_energy": "O 78%, Sb 21%", "motion": "bends Sb₂O₉ groups"}, {"frequency_cm-1": 380, "symmetry": "B2 (∥ b)", "relative_intensity": 5, "raman_active": true, "kinetic_energy": "O 81%, Sb 18%", "motion": "bends Sb₂O₉ groups"}, {"frequency_cm-1": 385, "symmetry": "B2 (∥ b)", "relative_intensity": 9, "raman_active": true, "kinetic_energy": "O 88%", "motion": "bends Sb₂O₉ groups"}, {"frequency_cm-1": 394, "symmetry": "A1 (∥ c)", "relative_intensity": 35, "raman_active": true, "kinetic_energy": "O 97%"}, {"frequency_cm-1": 396, "symmetry": "A1 (∥ c)", "relative_intensity": 0, "raman_active": true, "kinetic_energy": "O 84%", "motion": "bends Sb₂O₉ groups"}, {"frequency_cm-1": 427, "symmetry": "B1 (∥ a)", "relative_intensity": 0, "raman_active": true, "kinetic_energy": "O 99%", "motion": "stretches Sb–O antisymmetrically"}, {"frequency_cm-1": 427, "symmetry": "A2", "relative_intensity": null, "raman_active": true, "kinetic_energy": "O 99%", "motion": "stretches Sb–O antisymmetrically"}, {"frequency_cm-1": 429, "symmetry": "B2 (∥ b)", "relative_intensity": 0, "raman_active": true, "kinetic_energy": "O 98%", "motion": "stretches Sb–O antisymmetrically"}, {"frequency_cm-1": 430, "symmetry": "A1 (∥ c)", "relative_intensity": 0, "raman_active": true, "kinetic_energy": "O 97%", "motion": "stretches Sb–O antisymmetrically"}, {"frequency_cm-1": 464, "symmetry": "B2 (∥ b)", "relative_intensity": 0, "raman_active": true, "kinetic_energy": "O 94%"}, {"frequency_cm-1": 476, "symmetry": "A1 (∥ c)", "relative_intensity": 0, "raman_active": true, "kinetic_energy": "O 96%", "motion": "stretches Sb–O"}, {"frequency_cm-1": 476, "symmetry": "B1 (∥ a)", "relative_intensity": 13, "raman_active": true, "kinetic_energy": "O 96%", "motion": "stretches Sb–O"}, {"frequency_cm-1": 476, "symmetry": "A2", "relative_intensity": null, "raman_active": true, "kinetic_energy": "O 96%", "motion": "stretches Sb–O"}, {"frequency_cm-1": 477, "symmetry": "B2 (∥ b)", "relative_intensity": 12, "raman_active": true, "kinetic_energy": "O 96%", "motion": "stretches Sb–O"}, {"frequency_cm-1": 535, "symmetry": "A1 (∥ c)", "relative_intensity": 30, "raman_active": true, "kinetic_energy": "O 89%", "motion": "stretches Sb–O"}, {"frequency_cm-1": 579, "symmetry": "B2 (∥ b)", "relative_intensity": 1, "raman_active": true, "kinetic_energy": "O 89%", "motion": "stretches Sb–O"}, {"frequency_cm-1": 599, "symmetry": "A1 (∥ c)", "relative_intensity": 0, "raman_active": true, "kinetic_energy": "O 98%", "motion": "stretches Sb–O symmetrically"}, {"frequency_cm-1": 600, "symmetry": "B2 (∥ b)", "relative_intensity": 0, "raman_active": true, "kinetic_energy": "O 98%", "motion": "stretches Sb–O symmetrically"}, {"frequency_cm-1": 623, "symmetry": "A2", "relative_intensity": null, "raman_active": true, "kinetic_energy": "O 91%", "motion": "stretches Sb–O antisymmetrically"}, {"frequency_cm-1": 623, "symmetry": "B1 (∥ a)", "relative_intensity": 32, "raman_active": true, "kinetic_energy": "O 91%", "motion": "stretches Sb–O antisymmetrically"}, {"frequency_cm-1": 627, "symmetry": "A1 (∥ c)", "relative_intensity": 0, "raman_active": true, "kinetic_energy": "O 91%", "motion": "stretches Sb–O antisymmetrically"}, {"frequency_cm-1": 629, "symmetry": "B2 (∥ b)", "relative_intensity": 32, "raman_active": true, "kinetic_energy": "O 90%", "motion": "stretches Sb–O antisymmetrically"}, {"frequency_cm-1": 633, "symmetry": "B2 (∥ b)", "relative_intensity": 32, "raman_active": true, "kinetic_energy": "O 91%", "motion": "stretches Sb–O antisymmetrically"}, {"frequency_cm-1": 633, "symmetry": "A1 (∥ c)", "relative_intensity": 0, "raman_active": true, "kinetic_energy": "O 91%", "motion": "stretches Sb–O antisymmetrically"}, {"frequency_cm-1": 639, "symmetry": "B1 (∥ a)", "relative_intensity": 36, "raman_active": true, "kinetic_energy": "O 91%", "motion": "stretches Sb–O antisymmetrically"}, {"frequency_cm-1": 639, "symmetry": "A2", "relative_intensity": null, "raman_active": true, "kinetic_energy": "O 91%", "motion": "stretches Sb–O antisymmetrically"}, {"frequency_cm-1": 702, "symmetry": "A1 (∥ c)", "relative_intensity": 27, "raman_active": true, "kinetic_energy": "O 98%", "motion": "stretches Sb–O symmetrically"}, {"frequency_cm-1": 723, "symmetry": "B2 (∥ b)", "relative_intensity": 1, "raman_active": true, "kinetic_energy": "O 94%", "motion": "stretches Sb–O symmetrically"}, {"frequency_cm-1": 729, "symmetry": "A1 (∥ c)", "relative_intensity": 0, "raman_active": true, "kinetic_energy": "O 93%", "motion": "stretches Sb–O symmetrically"}, {"frequency_cm-1": 735, "symmetry": "B2 (∥ b)", "relative_intensity": 0, "raman_active": true, "kinetic_energy": "O 93%", "motion": "stretches Sb–O symmetrically"}]}}, "structure": {"cell": {"a": 6.085, "b": 10.578, "c": 18.121}, "sites": [["Ba", "4a", 0, 0.0019, 0], ["Ba", "4a", 0, 0.0066, 0.2619], ["Ba", "4a", 0, 0.3175, 0.1107], ["Ba", "4a", 0, 0.3294, 0.8813], ["Ba", "4a", 0, 0.3406, 0.6514], ["Sb", "4a", 0, 0.3304, 0.4596], ["Sb", "4a", 0, 0.3422, 0.3015], ["O", "4a", 0, 0.0682, 0.1305], ["O", "4a", 0, 0.1937, 0.3743], ["O", "4a", 0, 0.4806, 0.5205], ["O", "4a", 0, 0.4933, 0.7548], ["O", "8b", 0.2154, 0.4075, 0.3836], ["O", "8b", 0.2323, 0.2403, 0.5099], ["O", "8b", 0.2423, 0.2755, 0.2444]], "relaxed_in": "r²SCAN", "starting_structure": "a guess, made by putting other elements into another crystal's structure, and relaxing or resizing it with learned potentials"}, "ground_state": {"method": "r²SCAN", "program": "dft", "energy_above_hull_meV_per_atom": 0, "magnetic_order": "none"}, "notes_on_the_results": {"notes": ["No line or strength counts as a value, since the structure is unstable.", "The Born charges, as means over directions and each element's atoms, are 2.76 for Ba, 4.23 for Sb and −2.23 for O. A line's dipole needn't follow from the mean Born charges, since their principal values run from 2.39 to 3.42 for Ba and from −3.40 to −1.68 for O.", "An imaginary frequency means that in r²SCAN the crystal would distort along that vibration. Moving the atoms along the vibration at 64i cm⁻¹ would lower the space group to P2_1."]}, "run_times": {"this_property": ["r²SCAN DFPT Γ-point phonons, permittivity and Born charges with their ground state (34 atoms, 24 k-points, further k-points of its own for the field's response): 3.9 min on 16 vCPUs (Intel Xeon)."]}}